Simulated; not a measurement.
{"series": "Local modes of B_i in α-quartz SiO₂, by charge", "what_changes": "the charge", "about": "These values are gathered from the members' own records, and the series may have further members that aren't given here. A pair of members is compared in the methods that have both. The methods disagree on it if two put it in opposite orders, each by more than any stated margin, and it's otherwise too close to tell if one is within that margin. Signs are counted likewise. A percentage is null where the mean size is within the margin. Agreement between methods doesn't show that they're right.", "quantities": [{"quantity": "the harmonic wavenumber of the highest local vibrational mode of the defect's light atoms and their neighbours, in cm⁻¹", "methods_and_checks": ["Plane-wave PAW DFT in VASP, by finite displacements, in cells of 64 to 224 sites. Each method relaxes the defect itself, on one fixed lattice. A mode counts as local only outside the host's phonon bands, so a defect with none may still vibrate faster than one whose mode lies in a gap between them. Another method's value is for the mode that is highest in r²SCAN, though it may not be that method's own highest. It's r²SCAN's value times their ratio, which may be from a smaller cell or fewer k-points. A small v is a vacancy. For modes of heavier atoms, r²SCAN passed a check against 45 measured lines in semiconductors, with none in an oxide. It found no mode for one. Its harmonic values of the rest were 2.0% off on average and 9% at worst, and its changes between defects in one host were 8% off, with the right sign in 269 of the 270 that were over 3%. HSE06 was about 2% off, and PBEsol and RPBE 3 to 4% too low."], "members": [{"member": "-1", "note": "In r²SCAN it lies 19% above the host's phonon bands. The light atom with the largest share is B (54%), which is nearest to O at 1.31 Å and Si at 1.96 Å.", "r²SCAN": 1462.0, "HSE06": 1497.0, "PBEsol": 1458.0, "RPBE": 1442.0}, {"member": "+1", "note": "In r²SCAN it lies 31% above the host's phonon bands. The light atom with the largest share is B (64%), which is nearest to O at 1.30 Å and O at 1.31 Å. Its form may be metastable in r²SCAN.", "r²SCAN": 1601.0, "HSE06": 1620.0, "PBEsol": 1571.0, "RPBE": 1552.0}, {"member": "+3", "note": "In r²SCAN it lies in the gap between the host's phonon bands, from 861 to 1062 cm⁻¹. The light atom with the largest share is B (17%), which is nearest to O at 1.51 Å and O at 1.51 Å.", "r²SCAN": 988.0, "HSE06": 1003.0, "PBEsol": 965.0, "RPBE": 947.0}], "agreement": {"margin": 10.0, "all methods": {"on_each_member's_sign": {"agree": 3, "disagree": 0}, "on_each_pair's_order": {"agree": 3, "disagree": 0}}, "HSE06 against r²SCAN": {"on_each_member's_sign": {"agree": 3, "disagree": 0}, "on_each_pair's_order": {"agree": 3, "disagree": 0}, "mean_difference": 23.0, "mean_absolute_difference_as_percent_of_the_mean_size": 1.7, "mean_absolute_difference_in_changes_between_members_as_percent_of_their_mean_size": 3.3}, "PBEsol against r²SCAN": {"on_each_member's_sign": {"agree": 3, "disagree": 0}, "on_each_pair's_order": {"agree": 3, "disagree": 0}, "mean_difference": -19.0, "mean_absolute_difference_as_percent_of_the_mean_size": 1.4, "mean_absolute_difference_in_changes_between_members_as_percent_of_their_mean_size": 4.2}, "RPBE against r²SCAN": {"on_each_member's_sign": {"agree": 3, "disagree": 0}, "on_each_pair's_order": {"agree": 3, "disagree": 0}, "mean_difference": -36.7, "mean_absolute_difference_as_percent_of_the_mean_size": 2.7, "mean_absolute_difference_in_changes_between_members_as_percent_of_their_mean_size": 4.7}}}]}